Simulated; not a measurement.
{"subject": "Segregation of Mo to the Σ11 (113)[1-10] symmetric tilt boundary of Ir (fcc)", "series": ["Guests at the Σ11 (113)[1-10] symmetric tilt boundary of Ir (fcc), in which the guest changes", "Mo at the grain boundaries of Ir (fcc), in which the boundary changes", "Mo at the Σ11 (113)[1-10] symmetric tilt boundary of fcc metals, in which the host changes"], "method": "Plane-wave PAW r²SCAN, at a cutoff of 570 eV, with no spin–orbit coupling, zero-point energy or entropy. The periodic cell has 154 sites and one guest for every 0.86 nm² of the boundary, 9.0 Å from its images. Its size is fixed, and its second boundary, whose atoms are held, is 12.9 Å away. The learned potential PET-MAD proposed forms at the boundary from 19 starts. r²SCAN relaxed 4 of those forms, mostly the likeliest to be lowest. The perfect crystal, in a cell of 108 sites, was searched likewise. The starts had the guest both on sites and in holes, and an atom that it replaces goes to the perfect crystal. A guest beside a vacancy wasn't tried, and a large one may lie lower there. Relaxations ran to 0.015 eV/Å, looser than the program's default, on 4 k-points with a Gaussian smearing of 0.25 eV. Each energy is a single point on 28 k-points, at a smearing of 0.15 eV, with a search for lower electronic states, extrapolated to no smearing. In those the program solves a few k-points and interpolates to the rest, which isn't its default, and the search's trials take a coarser mesh. The other cells' meshes are about as dense. The other methods are such single points on r²SCAN's lowest structures, scaled to their own volume of Ir: PBEsol (330 eV, lengths × 0.9959) and RPBE (330 eV, lengths × 1.011). Neighbours are an element's atoms up to 1.25 times as far as its nearest. A segregation energy is a form's energy less that of the guest's lowest form in the perfect crystal, so a negative one means that the boundary binds it. Whether the guest would dissolve or precipitate isn't tested.", "known_errors": "In our tests on 14 cases in metals, twice the area moved the lowest segregation energy by 0.04 eV on average (6% of the mean size, and at most 0.20 eV), and the change in the work of separation by 0.05 eV on average (5% of the mean size, and at most 0.39 eV). Harder searches on other potentials found a form over 0.05 eV lower, in the bulk or at the boundary, in none of 40 random cases, and on the faces in 1 of 40.", "lab_check": "This sort missed its lab check, of segregation energies in metals. Differences between guests' enthalpies in one metal were off by 0.43 eV, or 139% of their measured size. The median of three of our higher-energy boundaries stood for a polycrystal. Ours is the lowest site's energy at 0 K, while a measurement is made hot, and averages over many sites.", "clean_boundary": {"method": "r²SCAN", "crystal": "fcc", "sigma": 11, "disorientation_deg": 50.48, "energy_J_m2": 0.605, "excess_volume_A": 0.13, "work_of_separation_J_m2": 5.66, "roomiest_hole_radius_A": 2.08, "roomiest_hole_radius_in_the_bulk_A": 1.92, "repeat_in_coincidence_cells": 1, "found_by": "A search of 2,755 trials on interatomic potentials, ranked by the learned PET-MAD, varied the grains' slide, the boundary's number of atoms and its repeat, at the crystal's composition. r²SCAN relaxed the lowest candidates, and this is the lowest of those that ended soundly, or the simplest that ties with it."}, "in_the_perfect_crystal": [{"form": "in place of Ir", "r²SCAN": {"site_without_the_guest": {"neighbours": "12 Ir at a mean 2.72 Å", "Voronoi_volume_A3": 14.2}, "guest_to_neighbours_A": {"Ir": [2.7, 2.7, 2.7, 2.7, 2.7, 2.7, 2.7, 2.7, 2.7, 2.7, 2.7, 2.7]}, "guest_Voronoi_volume_A3": 14.0, "largest_move_of_the_host_A": 0.03, "guest_Bader_charge_e": 1.23}}], "at_the_boundary": [{"form": "in place of Ir, 2.3 Å from the plane", "such_places_per_nm2": 16.32, "r²SCAN": {"site_without_the_guest": {"neighbours": "12 Ir at a mean 2.72 Å", "Voronoi_volume_A3": 14.3}, "guest_to_neighbours_A": {"Ir": [2.64, 2.64, 2.65, 2.7, 2.71, 2.71, 2.72, 2.74, 2.75, 2.75, 2.75, 2.75]}, "guest_Voronoi_volume_A3": 14.0, "largest_move_of_the_host_A": 0.03, "guest_Bader_charge_e": 1.23, "segregation_energy_eV": -0.04}}, {"form": "in place of Ir, 3.6 Å from the plane (the tightest site)", "such_places_per_nm2": 16.32, "r²SCAN": {"site_without_the_guest": {"neighbours": "12 Ir at a mean 2.71 Å", "Voronoi_volume_A3": 14.1}, "guest_to_neighbours_A": {"Ir": [2.67, 2.67, 2.7, 2.7, 2.7, 2.7, 2.7, 2.71, 2.71, 2.72, 2.72, 2.72]}, "guest_Voronoi_volume_A3": 13.9, "largest_move_of_the_host_A": 0.03, "guest_Bader_charge_e": 1.22, "segregation_energy_eV": 0.05}}, {"form": "in place of Ir, 1.3 Å from the plane", "such_places_per_nm2": 16.32, "r²SCAN": {"site_without_the_guest": {"neighbours": "11 Ir at a mean 2.70 Å", "Voronoi_volume_A3": 14.6}, "guest_to_neighbours_A": {"Ir": [2.55, 2.65, 2.65, 2.65, 2.65, 2.66, 2.71, 2.71, 2.77, 2.78, 2.8]}, "guest_Voronoi_volume_A3": 14.4, "largest_move_of_the_host_A": 0.04, "guest_Bader_charge_e": 1.23, "segregation_energy_eV": 0.06}}, {"form": "in place of Ir, on the plane (the roomiest site)", "such_places_per_nm2": 8.16, "r²SCAN": {"site_without_the_guest": {"neighbours": "12 Ir at a mean 2.75 Å", "Voronoi_volume_A3": 15.0}, "guest_to_neighbours_A": {"Ir": [2.71, 2.71, 2.72, 2.73, 2.73, 2.73, 2.74, 2.74, 2.74, 2.74, 2.8, 2.8]}, "guest_Voronoi_volume_A3": 14.8, "largest_move_of_the_host_A": 0.03, "guest_Bader_charge_e": 1.21, "segregation_energy_eV": 0.06}}], "lowest_form": {"segregation_energy_eV": {"r²SCAN": -0.04, "PBEsol": -0.05, "RPBE": -0.04}, "agreement": "In r²SCAN, PBEsol and RPBE the value is within 0.05 eV of zero."}, "cohesion": {"method": "The cell is parted at the weakest cut that was found for the clean boundary (others may be as weak) by 13 Å of vacuum, with a dipole correction, and relaxed. The change in the work of separation is the guest's energy on the faces less that in its lowest form at the boundary (Rice and Wang's measure), so a positive one strengthens it and a negative one embrittles it. This is ideal brittle parting, with no plasticity, and it matters only as far as the guest gathers there. r²SCAN relaxed 3 of the potential's forms on the faces.", "lab_check": "This sort passed its lab check, of the sign of a guest's effect on cohesion in metals. Most of those measurements are loose, and the size of the change is unchecked.", "with_the_guest_in_its_lowest_form_on_or_just_under_either_face": {"form": "in place of Ir, 2.1 Å beneath the outermost plane of a face", "r²SCAN": {"site_without_the_guest": {"neighbours": "12 Ir at a mean 2.70 Å", "Voronoi_volume_A3": 13.9}, "guest_to_neighbours_A": {"Ir": [2.57, 2.57, 2.67, 2.7, 2.7, 2.71, 2.71, 2.72, 2.72, 2.72, 2.72, 2.78]}, "guest_Voronoi_volume_A3": 13.7, "largest_move_of_the_host_A": 0.05, "guest_Bader_charge_e": 1.24, "change_in_work_function_eV": -0.06, "segregation_energy_eV": 0.01}, "change_in_work_of_separation_eV_per_guest": {"r²SCAN": 0.05, "PBEsol": 0.04, "RPBE": 0.04}, "at_this_coverage": {"r²SCAN": {"J_m2": 0.01, "percent_of_the_clean_work": 0.2}}, "agreement": "In r²SCAN, PBEsol and RPBE the value is within 0.05 eV of zero."}, "with_the_guest_left_where_that_cut_finds_it": "the same form"}, "structure": {"about": "The lowest form at the boundary, relaxed in r²SCAN, in Å, from the guest outwards. The boundary is normal to z.", "cell": [[9.516, -4.509, 0.0], [0.0, 9.017, 0.0], [0.0, 0.0, 25.764]], "atoms": "Mo 0.00 0.00 0.00; Ir -1.35 -2.03 1.02; Ir 1.35 -2.03 1.02; Ir 0.00 2.44 1.02; Ir -2.70 0.00 -0.02; Ir 2.71 0.00 -0.03; Ir -1.34 0.44 2.31; Ir 1.35 0.44 2.31; Ir -1.35 2.04 -1.24; Ir 0.00 -2.45 -1.23; Ir 1.36 2.04 -1.24; Ir -1.35 -0.40 -2.36; Ir 1.36 -0.40 -2.36; Ir -2.71 2.47 1.03; Ir 2.72 2.47 1.03; Ir -2.71 -2.46 -1.23; Ir 2.72 -2.46 -1.23; Ir 0.00 1.64 -3.54; Ir -1.36 -2.04 3.61; Ir 1.37 -2.04 3.61; Ir 0.00 2.47 3.61; Ir 0.00 0.00 4.66; Ir 0.01 -4.05 2.33; Ir -4.07 -2.04 1.03; Ir 4.08 -2.04 1.03; Ir -4.07 0.44 2.32; Ir 1.35 -4.51 -0.02; Ir -1.35 4.51 -0.02; Ir 4.08 0.44 2.32; Ir -4.07 2.05 -1.23; Ir -4.07 -0.40 -2.37; Ir 4.08 2.05 -1.23; Ir 0.00 4.09 -2.38; Ir 4.08 -0.40 -2.37; Ir -1.36 -2.86 -3.55; Ir 1.36 -2.86 -3.55; Ir -2.72 1.64 -3.54; Ir 2.72 1.64 -3.54; Ir 0.00 -0.81 -4.69; Ir -2.72 2.46 3.61; Ir 2.73 2.46 3.61; Ir -2.72 -0.01 4.67; Ir 2.73 -0.01 4.67; Ir 2.74 -4.10 2.33; Ir -2.72 4.12 -2.38; Ir -2.73 -0.82 -4.71; Ir 2.73 -0.82 -4.71; Ir -4.07 -2.05 3.61; Ir 4.08 -2.05 3.61; Ir 4.05 -4.51 -0.02; Ir -4.05 4.51 -0.02; Ir -2.73 4.91 2.33; Ir 2.73 -4.90 -2.38; Ir 4.08 -2.86 -3.54; Ir -1.36 3.69 -4.70; Ir 1.36 3.69 -4.70; Ir -1.36 1.23 -5.87; Ir 1.36 1.23 -5.87; Ir -1.36 2.05 5.88; Ir 1.36 2.05 5.88; Ir 0.00 -2.46 5.88; Ir -1.36 4.51 4.66; Ir 1.36 -4.51 4.66; Ir 0.00 -3.28 -5.86; Ir -2.71 -2.46 5.88; Ir 2.72 -2.46 5.88; Ir -1.36 -0.41 7.01; Ir 1.36 -0.41 7.01; Ir -4.07 3.69 -4.70; Ir -1.36 -1.22 -7.00; Ir 1.36 -1.22 -7.01; Ir -4.08 1.23 -5.87; Ir 2.72 -3.28 -5.87; Ir 4.08 1.23 -5.87; Ir -4.07 2.05 5.88; Ir 4.08 2.05 5.88; Ir -4.08 4.51 4.67; Ir 4.08 -4.51 4.67; Ir 0.00 3.29 -7.00; Ir -4.08 -0.41 7.02; Ir 0.00 4.10 7.02; Ir 4.08 -0.41 7.02; Ir -4.08 6.15 -3.54; Ir 4.08 -5.33 -4.70; Ir -4.08 -1.22 -7.01; Ir 4.08 -1.22 -7.01; Ir -2.72 3.29 -7.01; Ir 0.01 0.83 -8.22; Ir 0.00 1.64 8.19; Ir -2.71 4.10 7.02; Ir -2.72 5.74 -5.87; Ir -2.71 0.83 -8.22; Ir 2.72 0.83 -8.22; Ir -1.36 -2.87 8.18; Ir -2.71 1.64 8.19; Ir 1.36 -2.87 8.19; Ir 2.72 1.64 8.19; Ir 2.72 -4.92 7.02; Ir -1.35 -3.68 -8.22; Ir 1.36 -3.68 -8.22; Ir 0.00 -0.82 9.34; Ir 0.00 -1.64 -9.27; Ir 2.72 -5.73 -7.01; Ir 4.08 -2.87 8.19; Ir -2.71 -0.82 9.34; Ir 2.72 -0.82 9.34; Ir -1.36 2.87 -9.27; Ir -2.72 -1.64 -9.27; Ir 1.36 2.87 -9.27; Ir 2.72 -1.64 -9.27; Ir 4.08 -3.68 -8.22; Ir -1.35 3.69 9.34; Ir 1.36 3.69 9.34; Ir -4.08 2.87 -9.27; Ir -4.07 5.33 -8.22; Ir -1.36 0.39 -10.56; Ir 1.36 0.39 -10.56; Ir -1.35 1.23 10.51; Ir 1.36 1.23 10.51; Ir -4.08 3.69 9.34; Ir 0.01 -3.28 10.51; Ir -4.07 6.15 8.19; Ir -4.08 0.39 -10.56; Ir 4.08 0.39 -10.56; Ir -4.07 1.23 10.51; Ir 0.00 -4.12 -10.56; Ir 4.08 1.23 10.51; Ir 2.72 -3.28 10.51; Ir 4.08 -5.33 9.33; Ir 2.72 -4.12 -10.56; Ir -1.36 -1.23 11.65; Ir 1.36 -1.23 11.65; Ir 4.08 -6.15 -9.27; Ir -2.72 4.90 -10.56; Ir 0.00 -1.64 -11.85; Ir 0.00 3.28 11.65; Ir -1.36 2.87 -11.85; Ir -2.72 -1.64 -11.85; Ir 1.36 2.87 -11.85; Ir 2.72 -1.64 -11.85; Ir -2.71 5.73 10.51; Ir -4.08 -1.22 11.64; Ir 4.08 -1.22 11.64; Ir -2.72 3.28 11.65; Ir -4.08 2.87 -11.85; Ir 0.00 0.83 12.86; Ir -2.71 0.83 12.86; Ir 2.72 0.83 12.86; Ir 2.72 -5.73 11.65; Ir -1.35 -3.68 12.86; Ir 1.36 -3.68 12.86; Ir 4.08 -6.15 -11.85; Ir 4.08 -3.68 12.86; Ir -4.07 5.34 12.86"}, "run_times": ["relaxations with the learned potential PET-MAD, which propose the guest's sites, 3 runs (108 to 154 atoms): 106 to 398 s each on 16 vCPUs (AMD EPYC).", "r²SCAN relaxation, 4 runs (108 to 109 atoms): 135 to 540 s each on 8 vCPUs (AMD EPYC, Intel Xeon).", "r²SCAN single point, with a search for lower electronic states, in the DFT code, 6 runs (108 to 154 atoms): 302 to 2,357 s each on 16 vCPUs (AMD EPYC).", "PBEsol stresses of the perfect crystal, for its lattice, in the DFT code (1 atoms): 5 s on 16 vCPUs (AMD EPYC).", "PBEsol single point, with a search for lower electronic states, in the DFT code, 2 runs (108 atoms): 139 to 237 s each on 8 vCPUs (AMD EPYC).", "RPBE stresses of the perfect crystal, for its lattice, in the DFT code (1 atoms): 5 s on 16 vCPUs (AMD EPYC).", "RPBE single point, with a search for lower electronic states, in the DFT code, 2 runs (108 atoms): 145 to 235 s each on 8 vCPUs (AMD EPYC).", "r²SCAN relaxation, 2 runs (154 atoms): 15 to 19 s each on one H100.", "r²SCAN relaxation, 4 runs (154 atoms): 273 to 345 s each on 16 vCPUs (AMD EPYC).", "r²SCAN relaxation, 5 runs (154 atoms): 11 to 22 s each on one H200.", "r²SCAN single point, with a search for lower electronic states, in the DFT code (154 atoms): 69 s on one H100.", "PBEsol single point, with a search for lower electronic states, in the DFT code, 3 runs (154 atoms): 30 to 40 s each on one H200.", "PBEsol single point, with a search for lower electronic states, in the DFT code (154 atoms): 652 s on 16 vCPUs (AMD EPYC).", "RPBE single point, with a search for lower electronic states, in the DFT code, 2 runs (154 atoms): 31 to 35 s each on one H200.", "RPBE single point, with a search for lower electronic states, in the DFT code (154 atoms): 777 s on 16 vCPUs (AMD EPYC).", "r²SCAN single point, with a search for lower electronic states, in the DFT code, 2 runs (154 atoms): 114 to 125 s each on one H200.", "RPBE single point, with a search for lower electronic states, in the DFT code (154 atoms): 34 s on one H100."]}